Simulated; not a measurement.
{"formula": "La2SbO5F", "space_group": "P2_1/c", "property": "Bader charges", "method": {"name": "r²SCAN, with Bader's analysis of the density", "program": "our DFT code", "known_error": "In our tests on over 100 crystals, our DFT code's and VASP's mean charges of an element differed by 0.01 e in the median, and by about 0.3 e at most, in perchlorates, where our DFT code's match a calculation with all the electrons."}, "notes": ["A Bader charge is not an oxidation state: in a salt it's usually smaller, and in an alloy it also counts how the atoms share the space.", "Our own script averages the atoms' charges, and gives any maximum of the density on a bond between two like atoms of a non-metal or metalloid to those atoms.", "The values leave out spin–orbit coupling.", "The remaining notes are on the crystal's structure and ground state.", "The gap in r²SCAN is typically 20 to 30% too narrow, by our tests."], "structure": {"cell": {"a": 7.101, "b": 6.702, "c": 12.071, "beta": 122.01}, "sites": [["La", "4e", 0.0298, 0.2167, 0.411], ["La", "4e", 0.4098, 0.088, 0.286], ["Sb", "4e", 0.2902, 0.6454, 0.4289], ["O", "4e", 0.0103, 0.0696, 0.2103], ["O", "4e", 0.2322, 0.5528, 0.5642], ["O", "4e", 0.272, 0.5819, 0.9769], ["O", "4e", 0.3496, 0.7316, 0.2935], ["O", "4e", 0.378, 0.1487, 0.9278], ["F", "4e", 0.2219, 0.1164, 0.6441]], "relaxed_in": "r²SCAN", "starting_structure": "a guess, made by putting other elements into another crystal's structure, and relaxing or resizing it with learned potentials"}, "values": {"mean_charges_e": {"La": 2.24, "Sb": 3.02, "O": -1.34, "F": -0.82}, "mean_basin_volumes_Å3": {"La": 17.5, "Sb": 9.0, "O": 13.1, "F": 12.4}}, "ground_state": {"method": "r²SCAN", "program": "our DFT code", "energy_above_hull_meV_per_atom": 0, "magnetic_order": "none"}, "run_times": {"this_property": ["Our DFT code, r²SCAN single point with Bader charges (36 atoms, 90 k-points): 27 s on 16 vCPUs (AMD EPYC)."]}}